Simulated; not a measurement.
{"series": "Adsorption of compounds of Hf on hydroxylated anatase TiO₂(001), with 4.7 terminal OH per nm², beyond DFT", "what_changes": "the ligands", "about": "These values are gathered from the members' own records, and the series may have further members that aren't given here. A pair of members is compared in the methods that have both. The methods disagree on it if two put it in opposite orders, each by more than any stated margin, and it's otherwise too close to tell if one is within that margin. Signs are counted likewise. A percentage is null where the mean size is within the margin. Agreement between methods doesn't show that they're right.", "quantities": [{"quantity": "adsorption energy, in eV", "methods_and_checks": ["Plane-wave PAW DFT, with one adsorbate in a periodic slab's cell. A learned potential proposed the poses, r²SCAN+rVV10 relaxed the best, and the other functionals took its lowest structure, which they relaxed again on metals and left as it was elsewhere, so another form may be lower in them. Each value is for the lowest structure found in which the adsorbate stays whole, counted from the clean slab and the free adsorbate, and is negative for binding. A member that reacted in every start, or in effect in its lowest structure, is missing. Reactions weren't searched for and no barrier was calculated, so a member with no remark on a lower product may be only metastable too. Members can also differ in their cell, as each one's coverage shows, and unlike surfaces in their slab's thickness and in how fully they're ended. The methods beyond DFT are single points on r²SCAN+rVV10's structures. The RPA takes the whole slab and PBEsol's orbitals, and rSE adds renormalised single excitations. A CCSD(T)-corrected value is RPA+rSE's on the slab, or failing that r²SCAN+rVV10's, plus CCSD(T)'s difference from it on a capped cluster."], "members": [{"member": "HfCl4", "note": "0.8 per nm²; Hf bonded to the surface's O at 2.09 Å; in r²SCAN+rVV10 its class is unchecked against measurements; in RPA+rSE its class is unchecked against measurements; a value beyond DFT has a doubt", "RPA+rSE": -2.96, "RPA": -1.81, "r²SCAN+rVV10": -1.84, "rev-vdW-DF2": -1.2, "RPBE-D3": -0.54, "HSE06-D3": -1.78, "ωB97M-V": -2.0}, {"member": "Hf(NMe2)4", "note": "0.8 per nm²; N bonded to the surface's Ti at 2.04 Å; the search also met a lower product of a reaction, at -2.61 eV in r²SCAN+rVV10; in r²SCAN+rVV10 its class is unchecked against measurements; in RPA+rSE its class is unchecked against measurements; a value beyond DFT has a doubt", "RPA+rSE": -3.22, "RPA": -1.88, "r²SCAN+rVV10": -2.13, "rev-vdW-DF2": -1.41, "RPBE-D3": -1.47, "HSE06-D3": -1.93, "ωB97M-V": -2.27}], "agreement": {"margin": 0.05, "all methods": {"on_each_member's_sign": {"agree": 2, "disagree": 0}, "on_each_pair's_order": {"agree": 1, "disagree": 0}}, "RPA against RPA+rSE": {"on_each_member's_sign": {"agree": 2, "disagree": 0}, "on_each_pair's_order": {"agree": 1, "disagree": 0}, "mean_difference": 1.25, "mean_absolute_difference_as_percent_of_the_mean_size": 40.3, "mean_absolute_difference_in_changes_between_members_as_percent_of_their_mean_size": 73.1}, "r²SCAN+rVV10 against RPA+rSE": {"on_each_member's_sign": {"agree": 2, "disagree": 0}, "on_each_pair's_order": {"agree": 1, "disagree": 0}, "mean_difference": 1.1, "mean_absolute_difference_as_percent_of_the_mean_size": 35.8, "mean_absolute_difference_in_changes_between_members_as_percent_of_their_mean_size": 11.5}, "rev-vdW-DF2 against RPA+rSE": {"on_each_member's_sign": {"agree": 2, "disagree": 0}, "on_each_pair's_order": {"agree": 1, "disagree": 0}, "mean_difference": 1.79, "mean_absolute_difference_as_percent_of_the_mean_size": 57.8, "mean_absolute_difference_in_changes_between_members_as_percent_of_their_mean_size": 19.2}, "RPBE-D3 against RPA+rSE": {"on_each_member's_sign": {"agree": 2, "disagree": 0}, "on_each_pair's_order": {"agree": 1, "disagree": 0}, "mean_difference": 2.08, "mean_absolute_difference_as_percent_of_the_mean_size": 67.5, "mean_absolute_difference_in_changes_between_members_as_percent_of_their_mean_size": 257.7}, "HSE06-D3 against RPA+rSE": {"on_each_member's_sign": {"agree": 2, "disagree": 0}, "on_each_pair's_order": {"agree": 1, "disagree": 0}, "mean_difference": 1.24, "mean_absolute_difference_as_percent_of_the_mean_size": 40.0, "mean_absolute_difference_in_changes_between_members_as_percent_of_their_mean_size": 42.3}, "ωB97M-V against RPA+rSE": {"on_each_member's_sign": {"agree": 2, "disagree": 0}, "on_each_pair's_order": {"agree": 1, "disagree": 0}, "mean_difference": 0.955, "mean_absolute_difference_as_percent_of_the_mean_size": 30.9, "mean_absolute_difference_in_changes_between_members_as_percent_of_their_mean_size": 3.8}}}]}